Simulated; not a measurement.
{"formula": "Sr2Si2O5(OH)2·H2O", "space_group": "Fdd2", "property": "orbital make-up of the electronic states", "method": {"name": "r²SCAN, with Löwdin's projections of the states", "program": "our DFT code", "known_error": "In our tests on 61 crystals, our DFT code and VASP agreed within 0.05 eV on a centre and 1 point on a share nine times in ten, but another choice of orbitals often changes a share by 10 to 60% of itself, and typically moves a centre by 0.1 eV, or by 0.3 for an early metal's d and 0.7 for a metal's p."}, "notes": ["Our DFT code projects the states on free atoms' orbitals, made orthogonal by Löwdin's method, and our own script averages over energy, so counts and shares are approximate.", "A shell's centre is the mean energy of the middle 80% of its filled states, over all its element's atoms, and its marks are the means around their 10% and 90% points. Its count includes its share of the bonds, so a formally empty shell has one too.", "What a shell has below the lowest energy that is counted, as in the 2s bands of N, O and F, is left out, so its count can be short.", "Energies are from the valence-band top, and states are counted down to −12 eV. A shell may have gaps between its marks, so its centre is a mean and needn't be a level. Weight in a distant band can pull a mark far out, and the centre too.", "The shares of the highest filled and the lowest empty state are means over any states that are degenerate with them. Those within 0.3 eV can differ, since a flatter band nearby can outweigh that state.", "The empty d shell of Sr is projected on for the shares, and not for the counts.", "The d shell of Sr is wide enough to take in part of the neighbours' states, so its weight in the filled states can be too high.", "The remaining notes are on the crystal's structure and ground state.", "The gap in r²SCAN is typically 20 to 30% too narrow, by our tests."], "caution": "Some of these results are doubtful; see the notes after them.", "structure": {"cell": {"a": 11.617, "b": 20.49, "c": 6.151}, "sites": [["Sr", "16b", 0.0833, 0.1761, 0], ["H", "16b", 0.0144, 0.3236, 0.9739], ["H", "16b", 0.0433, 0.0291, 0.0808], ["Si", "16b", 0.0826, 0.0658, 0.4941], ["O", "8a", 0, 0, 0.5068], ["O", "8a", 0, 0, 0.9808], ["O", "16b", 0.0253, 0.1228, 0.6369], ["O", "16b", 0.0442, 0.2916, 0.8597], ["O", "16b", 0.1123, 0.0834, 0.2473]], "relaxed_in": "r²SCAN", "starting_structure": "a guess, made by putting other elements into another crystal's structure, and relaxing or resizing it with learned potentials"}, "values": {"filled_shells": {"H 1s": {"electrons_per_atom": 0.4, "centre_eV": -6.14, "lower_mark_eV": -7.0, "upper_mark_eV": -3.4}, "Si 3p": {"electrons_per_atom": 0.9, "centre_eV": -3.74, "lower_mark_eV": -6.9, "upper_mark_eV": -1.2}, "O 2p": {"electrons_per_atom": 5.2, "centre_eV": -2.21, "lower_mark_eV": -5.9, "upper_mark_eV": -0.3}}, "shares_within_0.3_eV_of_the_valence_band_top_percent": {"O 2p": 95, "Sr 4d": 2, "the rest": 2}, "shares_within_0.3_eV_of_the_conduction_band_bottom_percent": {"H 1s": 7, "O 2p": 3, "Sr 4d": 1, "the rest": 88}, "shares_of_the_highest_filled_state_percent": {"O 2p": 97, "Sr 4d": 1, "the rest": 1}, "shares_of_the_lowest_empty_state_percent": {"H 1s": 7, "O 2p": 1, "Sr 4d": 1, "the rest": 91}}, "ground_state": {"method": "r²SCAN", "program": "our DFT code", "energy_above_hull_meV_per_atom": 0, "magnetic_order": "none"}, "notes_on_the_results": {"notes": ["The rest of the states lies in shells that aren't named, such as most elements' outer s, or in no orbital, as between the atoms. At the conduction-band bottom it is so large that the named shells are a poor description. Most metals' empty p shells aren't projected on, so their neighbours' counts and shares take in part of that weight."]}, "run_times": {"this_property": ["Our DFT code, r²SCAN single point with density of states, 2 runs (32 atoms, 5×5×5 k-mesh, 11×11×11 k-mesh for the density of states): 3.3 to 4.2 min each on 16 vCPUs (Intel Xeon).", "Of these, the runs added for the analysis of the shells (methods run: r²SCAN) used 68 vCPU-minutes.", "Of these, the runs added for the analysis of the band edges (methods run: r²SCAN) used 53 vCPU-minutes.", "A calculation may also rest on runs that weren't added for it."]}}